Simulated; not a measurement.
{"formula": "Sc2AgIn3", "space_group": "Pmm2", "property": "Bader charges", "method": {"name": "r²SCAN, with Bader's analysis of the density", "program": "our DFT code", "known_error": "In our tests on over 100 crystals, our DFT code's and VASP's mean charges of an element differed by 0.01 e in the median, and by about 0.3 e at most, in perchlorates, where our DFT code's match a calculation with all the electrons."}, "notes": ["Sites are numbered by element in the order of the structure's list, and are given only where an element's atoms differ by 0.05 e or more.", "A Bader charge is not an oxidation state: in a salt it's usually smaller, and in an alloy it also counts how the atoms share the space.", "Our own script averages the atoms' charges, and gives any maximum of the density on a bond between two like atoms of a non-metal or metalloid to those atoms.", "Electrons between the atoms, as in an electride, count as an atom's unless the density has a maximum there."], "structure": {"cell": {"a": 3.277, "b": 4.816, "c": 8.305}, "sites": [["Sc", "1a", 0, 0, 0], ["Sc", "1b", 0, 0.5, 0.4965], ["Ag", "1c", 0.5, 0, 0.6717], ["In", "1c", 0.5, 0, 0.3451], ["In", "1d", 0.5, 0.5, 0.1622], ["In", "1d", 0.5, 0.5, 0.8201]], "relaxed_in": "r²SCAN", "starting_structure": "a guess, made by putting other elements into a structure that a learned potential had relaxed, and scaling its cell"}, "values": {"mean_charges_e": {"Sc": 1.36, "Ag": -0.76, "In": -0.65}, "charges_of_unlike_sites_e": {"In1": -0.64, "In2": -0.76, "In3": -0.55}, "mean_basin_volumes_Å3": {"Sc": 13.8, "Ag": 24.0, "In": 26.5}}, "ground_state": {"method": "r²SCAN", "program": "our DFT code", "energy_above_hull_meV_per_atom": 41, "magnetic_order": "none"}, "run_times": {"this_property": ["Our DFT code, r²SCAN single point with Bader charges (6 atoms, 650 k-points): 28 s on 4 vCPUs (AMD EPYC)."]}}